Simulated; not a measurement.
{"material": "amorphous Mg₄₈Si₃₇Ta₁₅ oxide", "family": "silicate, aluminate and oxynitride glasses", "design": {"Al": 0, "Mg": 48, "Sr": 0, "La": 0, "Y": 0, "Sc": 0, "Ta": 15, "Ti": 0, "nitrogen": 0}, "nominal_atomic_percent": {"Mg": 18.5, "Si": 14.26, "Ta": 5.78, "O": 61.46}, "method": "One small cell of this glass, which a learned potential quenched from the melt. r²SCAN in the DFT code relaxed the atoms without spin, in a cell whose volume the potential had set, and HSE06 was run on the result. A gap lies between a cell's highest filled and lowest empty levels at Γ, so tail and defect states count. The formation energy is from the elements' crystals and O₂ and N₂ molecules, with no correction. The quench is many orders of magnitude faster than any real melt's, and the glass has no hydrogen or pores, so a deposited film may be denser or lighter. This composition may crystallise or unmix when it is really melted.", "check_against_measurements": "None of these values has been checked against measurements.", "atoms_in_the_cell": {"Mg": 15, "O": 47, "Si": 11, "Ta": 4}, "shows_crystalline_order": false, "formation_energy_ev_per_atom": -2.935, "r2scan_gap_ev": 4.388, "hse06_gap_ev": 5.581, "relaxation": {"converged": true, "steps": 8, "energy_change_ev": -0.153, "largest_force_left_ev_per_angstrom": 0.015}, "structure_from_the_learned_potential": {"cubic_cell_side_angstrom": 9.923, "positions_angstrom": {"Mg": [[5.664, 7.014, 4.664], [6.791, 9.69, 0.348], [7.182, 0.379, 4.899], [1.629, 8.585, 0.323], [1.222, 1.905, 9.819], [4.148, 9.588, 5.361], [9.083, 9.323, 7.693], [4.43, 1.55, 0.111], [5.236, 4.709, 9.264], [6.903, 2.579, 2.367], [1.832, 2.932, 7.115], [0.857, 0.3, 5.417], [0.067, 6.763, 1.932], [8.077, 5.289, 4.036], [7.158, 5.41, 6.843]], "O": [[3.321, 3.515, 6.074], [5.316, 6.13, 0.872], [8.121, 8.482, 9.166], [3.36, 4.506, 9.837], [8.075, 6.516, 0.984], [2.257, 0.506, 1.08], [3.56, 9.896, 3.446], [8.426, 1.758, 4.116], [5.842, 3.722, 7.609], [5.258, 3.122, 1.227], [8.193, 5.842, 8.358], [2.432, 6.253, 7.982], [5.708, 5.174, 5.426], [2.536, 6.783, 0.989], [3.786, 4.977, 2.666], [5.031, 0.293, 1.463], [5.101, 9.126, 7.202], [0.692, 4.844, 1.419], [7.756, 0.907, 1.641], [8.223, 4.022, 2.357], [5.52, 1.415, 6.059], [5.98, 0.993, 8.9], [9.561, 6.707, 3.852], [2.51, 0.193, 6.398], [1.004, 3.68, 8.766], [9.88, 8.544, 6.023], [0.791, 0.241, 8.547], [8.281, 4.03, 5.565], [7.633, 7.059, 5.521], [6.415, 8.343, 1.747], [0.32, 3.628, 3.822], [2.924, 1.644, 8.583], [0.086, 8.824, 1.655], [7.58, 0.261, 6.84], [6.596, 6.136, 3.145], [4.235, 7.608, 2.719], [8.591, 9.162, 3.965], [3.924, 7.489, 5.67], [0.136, 2.189, 1.55], [5.314, 6.347, 8.079], [2.972, 8.779, 8.694], [5.345, 3.012, 3.789], [0.349, 2.145, 6.026], [0.337, 6.917, 9.673], [3.006, 2.483, 2.589], [1.138, 0.734, 3.521], [5.764, 9.148, 4.139]], "Si": [[8.947, 7.805, 4.892], [6.068, 0.507, 7.38], [2.529, 0.918, 2.624], [6.629, 6.759, 1.7], [8.619, 6.947, 9.373], [5.012, 9.11, 2.651], [2.36, 0.215, 8.006], [4.331, 3.442, 2.554], [9.286, 2.907, 4.976], [3.89, 6.327, 1.769], [9.806, 3.675, 2.228]], "Ta": [[9.329, 0.395, 2.514], [3.947, 7.398, 7.513], [1.739, 5.267, 9.506], [5.116, 3.46, 5.887]]}}, "structure_relaxed_by_dft": {"cubic_cell_side_angstrom": 9.923, "positions_angstrom": {"Mg": [[5.694, 6.999, 4.711], [6.778, 9.692, 0.361], [7.173, 0.416, 4.901], [1.606, 8.59, 0.31], [1.201, 1.886, 9.833], [4.173, 9.583, 5.369], [9.074, 9.284, 7.681], [4.43, 1.548, 0.093], [5.221, 4.708, 9.275], [6.895, 2.628, 2.326], [1.859, 2.955, 7.119], [0.893, 0.311, 5.409], [0.08, 6.749, 1.917], [8.065, 5.306, 4.037], [7.251, 5.351, 6.828]], "O": [[3.361, 3.559, 6.11], [5.302, 6.159, 0.878], [8.091, 8.489, 9.171], [3.329, 4.5, 9.802], [8.055, 6.52, 1.001], [2.252, 0.483, 1.089], [3.569, 9.915, 3.47], [8.45, 1.772, 4.138], [5.846, 3.707, 7.646], [5.242, 3.158, 1.181], [8.19, 5.854, 8.371], [2.375, 6.249, 7.976], [5.771, 5.142, 5.45], [2.514, 6.775, 0.999], [3.783, 4.975, 2.655], [5.023, 0.316, 1.481], [5.101, 9.086, 7.177], [0.671, 4.83, 1.396], [7.746, 0.932, 1.645], [8.241, 4.029, 2.388], [5.512, 1.398, 6.064], [5.966, 0.947, 8.893], [9.566, 6.723, 3.816], [2.529, 0.173, 6.415], [0.998, 3.67, 8.766], [9.894, 8.561, 5.993], [0.783, 0.209, 8.55], [8.36, 4.052, 5.556], [7.676, 7.045, 5.518], [6.407, 8.364, 1.767], [0.381, 3.612, 3.804], [2.903, 1.635, 8.593], [0.049, 8.859, 1.649], [7.571, 0.215, 6.829], [6.586, 6.158, 3.161], [4.216, 7.625, 2.717], [8.571, 9.164, 3.952], [3.925, 7.454, 5.65], [0.11, 2.186, 1.549], [5.221, 6.349, 8.067], [2.977, 8.788, 8.717], [5.372, 3.011, 3.75], [0.397, 2.151, 6.022], [0.315, 6.964, 9.69], [3.024, 2.471, 2.546], [1.144, 0.734, 3.511], [5.772, 9.143, 4.149]], "Si": [[8.966, 7.798, 4.878], [6.062, 0.466, 7.368], [2.535, 0.913, 2.624], [6.617, 6.773, 1.719], [8.596, 6.959, 9.398], [5.01, 9.12, 2.663], [2.35, 0.205, 8.017], [4.338, 3.442, 2.541], [9.347, 2.919, 4.967], [3.875, 6.342, 1.783], [9.813, 3.669, 2.237]], "Ta": [[9.295, 0.397, 2.536], [3.889, 7.402, 7.484], [1.709, 5.259, 9.49], [5.144, 3.454, 5.924]]}}, "run_times": ["a learned potential's quench at 7 K/ps in LAMMPS, 4 melts to a run, 4 runs (399 to 403 atoms): 4,121 to 4,213 s each on 4 vCPUs (AMD EPYC).", "a learned potential's quench of 6 small cells in LAMMPS (80 atoms): 203 s on 4 vCPUs (AMD EPYC).", "r²SCAN relaxation, 6 runs (77 to 84 atoms): 22 to 81 s each on 16 vCPUs (AMD EPYC, Intel Xeon).", "r²SCAN single point, 6 runs (77 to 84 atoms): 6 to 21 s each on 16 vCPUs (AMD EPYC, Intel Xeon).", "HSE06 single point, 6 runs (77 to 84 atoms): 12 to 44 s each on 16 vCPUs (AMD EPYC, Intel Xeon)."]}